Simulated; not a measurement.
{"series": "Whole layers on Zn(0001)", "what_changes": "the metal", "about": "These values are gathered from the members' own records, and the series may have further members that aren't given here. A pair of members is compared in the methods that have both. The methods disagree on it if two put it in opposite orders, each by more than any stated margin, and it's otherwise too close to tell if one is within that margin. Signs are counted likewise. A percentage is null where the mean size is within the margin. Agreement between methods doesn't show that they're right.", "quantities": [{"quantity": "layer 1's energy per atom over the bulk metal, in eV", "methods_and_checks": ["Slab DFT in our DFT code, on pseudomorphic layers in the face's smallest cell, whose stacking r²SCAN+rVV10 chose and each method relaxed (VASP's values are single points). A negative first layer wets. This method missed our own mark against measurements. In r²SCAN+rVV10 the first layer's sign gave the observed growth in 29 of 35 pairs, and wrongly said 'wets' in 1 and 'does not wet' in 5, while guessing that metals alone are wetted gets 29. Most of the latter misses are cobalt's. Real growth needn't be in equilibrium, and no nitride or carbide was among those pairs. On twelve of their own faces, metals' layers, which should be zero, were within 0.04 eV of it (about 1% of their cohesive energies). The smallest cell can hold a layer that isn't stable. "], "members": [{"member": "Ag", "r²SCAN+rVV10": 0.49, "PBEsol": 0.41, "rev-vdW-DF2": 0.4, "RPBE": 0.33}, {"member": "Al", "r²SCAN+rVV10": 0.33, "PBEsol": 0.31, "rev-vdW-DF2": 0.28, "RPBE": 0.29}, {"member": "Au", "note": "Its own record lists doubts.", "r²SCAN+rVV10": 0.33, "PBEsol": 0.26, "rev-vdW-DF2": 0.24, "RPBE": 0.1}, {"member": "Co", "r²SCAN+rVV10": 0.89, "PBEsol": 0.96, "rev-vdW-DF2": 0.96, "RPBE": 0.9}, {"member": "Cu", "r²SCAN+rVV10": 0.43, "PBEsol": 0.39, "rev-vdW-DF2": 0.38, "RPBE": 0.34}, {"member": "Fe", "r²SCAN+rVV10": 0.99, "PBEsol": 1.03, "rev-vdW-DF2": 1.01, "RPBE": 0.94}, {"member": "Ir", "r²SCAN+rVV10": 0.7, "PBEsol": 0.67, "rev-vdW-DF2": 0.67, "RPBE": 0.55}, {"member": "Mo", "note": "Its own record lists doubts.", "r²SCAN+rVV10": 1.46, "PBEsol": 1.37, "rev-vdW-DF2": 1.39, "RPBE": 1.33}, {"member": "Ni", "note": "Its own record lists doubts.", "r²SCAN+rVV10": 0.62, "PBEsol": 0.57, "rev-vdW-DF2": 0.56, "RPBE": 0.52}, {"member": "Os", "r²SCAN+rVV10": 1.45, "PBEsol": 1.41, "rev-vdW-DF2": 1.4, "RPBE": 1.31}, {"member": "Pd", "note": "Its own record lists doubts.", "r²SCAN+rVV10": 0.15, "PBEsol": 0.08, "rev-vdW-DF2": 0.11, "RPBE": 0.0}, {"member": "Pt", "note": "Its own record lists doubts.", "r²SCAN+rVV10": 0.07, "PBEsol": 0.04, "rev-vdW-DF2": 0.05, "RPBE": -0.09}, {"member": "Rh", "r²SCAN+rVV10": 0.48, "PBEsol": 0.48, "rev-vdW-DF2": 0.49, "RPBE": 0.37}, {"member": "Ru", "r²SCAN+rVV10": 1.14, "PBEsol": 1.14, "rev-vdW-DF2": 1.15, "RPBE": 1.05}, {"member": "V", "note": "Its own record lists doubts.", "r²SCAN+rVV10": 1.15, "PBEsol": 1.14, "rev-vdW-DF2": 1.17, "RPBE": 1.15}, {"member": "W", "note": "Its own record lists doubts.", "r²SCAN+rVV10": 1.87, "PBEsol": 1.73, "rev-vdW-DF2": 1.71, "RPBE": 1.65}], "agreement": {"margin": 0.04, "PBEsol against r²SCAN+rVV10": {"on_each_member's_sign": {"agree": 15, "disagree": 0, "too_close_to_tell": 1}, "on_each_pair's_order": {"agree": 114, "disagree": 0, "too_close_to_tell": 6}, "mean_difference": -0.035, "mean_absolute_difference_as_percent_of_the_mean_size": 6.2, "mean_absolute_difference_in_changes_between_members_as_percent_of_their_mean_size": 9.6}, "rev-vdW-DF2 against r²SCAN+rVV10": {"on_each_member's_sign": {"agree": 16, "disagree": 0}, "on_each_pair's_order": {"agree": 115, "disagree": 0, "too_close_to_tell": 5}, "mean_difference": -0.0363, "mean_absolute_difference_as_percent_of_the_mean_size": 6.7, "mean_absolute_difference_in_changes_between_members_as_percent_of_their_mean_size": 10.4}, "RPBE against r²SCAN+rVV10": {"on_each_member's_sign": {"agree": 14, "disagree": 1, "too_close_to_tell": 1}, "on_each_pair's_order": {"agree": 111, "disagree": 0, "too_close_to_tell": 9}, "mean_difference": -0.113, "mean_absolute_difference_as_percent_of_the_mean_size": 14.6, "mean_absolute_difference_in_changes_between_members_as_percent_of_their_mean_size": 13.3}}}, {"quantity": "layer 2's energy per atom over the bulk metal, in eV", "methods_and_checks": ["Slab DFT in our DFT code, on pseudomorphic layers in the face's smallest cell, whose stacking r²SCAN+rVV10 chose and each method relaxed (VASP's values are single points). A negative first layer wets. This method missed our own mark against measurements. In r²SCAN+rVV10 the first layer's sign gave the observed growth in 29 of 35 pairs, and wrongly said 'wets' in 1 and 'does not wet' in 5, while guessing that metals alone are wetted gets 29. Most of the latter misses are cobalt's. Real growth needn't be in equilibrium, and no nitride or carbide was among those pairs. On twelve of their own faces, metals' layers, which should be zero, were within 0.04 eV of it (about 1% of their cohesive energies). The smallest cell can hold a layer that isn't stable. "], "members": [{"member": "Ag", "r²SCAN+rVV10": 0.4, "PBEsol": 0.35, "rev-vdW-DF2": 0.34, "RPBE": 0.33}, {"member": "Al", "r²SCAN+rVV10": 0.18, "PBEsol": 0.18, "rev-vdW-DF2": 0.14, "RPBE": 0.11}, {"member": "Au", "note": "Its own record lists doubts.", "r²SCAN+rVV10": 0.39, "PBEsol": 0.38, "rev-vdW-DF2": 0.33, "RPBE": 0.19}, {"member": "Co", "r²SCAN+rVV10": -0.08, "PBEsol": -0.1, "rev-vdW-DF2": -0.08, "RPBE": -0.08}, {"member": "Cu", "r²SCAN+rVV10": -0.01, "PBEsol": -0.01, "rev-vdW-DF2": 0.01, "RPBE": 0.0}, {"member": "Fe", "r²SCAN+rVV10": -0.06, "PBEsol": 0.04, "rev-vdW-DF2": 0.02, "RPBE": -0.02}, {"member": "Ir", "r²SCAN+rVV10": 0.43, "PBEsol": 0.38, "rev-vdW-DF2": 0.35, "RPBE": 0.29}, {"member": "Mo", "note": "Its own record lists doubts.", "r²SCAN+rVV10": 0.64, "PBEsol": 0.55, "rev-vdW-DF2": 0.48, "RPBE": 0.38}, {"member": "Ni", "note": "Its own record lists doubts.", "r²SCAN+rVV10": 0.09, "PBEsol": 0.13, "rev-vdW-DF2": 0.13, "RPBE": 0.12}, {"member": "Os", "r²SCAN+rVV10": 0.28, "PBEsol": 0.23, "rev-vdW-DF2": 0.17, "RPBE": 0.06}, {"member": "Pd", "note": "Its own record lists doubts.", "r²SCAN+rVV10": 0.15, "PBEsol": 0.13, "rev-vdW-DF2": 0.12, "RPBE": 0.1}, {"member": "Pt", "note": "Its own record lists doubts.", "r²SCAN+rVV10": 0.32, "PBEsol": 0.31, "rev-vdW-DF2": 0.29, "RPBE": 0.23}, {"member": "Rh", "r²SCAN+rVV10": 0.25, "PBEsol": 0.22, "rev-vdW-DF2": 0.2, "RPBE": 0.19}, {"member": "Ru", "r²SCAN+rVV10": 0.1, "PBEsol": 0.04, "rev-vdW-DF2": 0.01, "RPBE": -0.05}, {"member": "V", "note": "Its own record lists doubts.", "r²SCAN+rVV10": 0.02, "PBEsol": -0.02, "rev-vdW-DF2": -0.05, "RPBE": -0.08}, {"member": "W", "note": "Its own record lists doubts.", "r²SCAN+rVV10": 0.81, "PBEsol": 0.71, "rev-vdW-DF2": 0.61, "RPBE": 0.49}], "agreement": {"margin": 0.04, "PBEsol against r²SCAN+rVV10": {"on_each_member's_sign": {"agree": 12, "disagree": 0, "too_close_to_tell": 4}, "on_each_pair's_order": {"agree": 105, "disagree": 2, "too_close_to_tell": 13}, "mean_difference": -0.0244, "mean_absolute_difference_as_percent_of_the_mean_size": 15.9, "mean_absolute_difference_in_changes_between_members_as_percent_of_their_mean_size": 18.5}, "rev-vdW-DF2 against r²SCAN+rVV10": {"on_each_member's_sign": {"agree": 12, "disagree": 0, "too_close_to_tell": 4}, "on_each_pair's_order": {"agree": 101, "disagree": 1, "too_close_to_tell": 18}, "mean_difference": -0.0525, "mean_absolute_difference_as_percent_of_the_mean_size": 26.6, "mean_absolute_difference_in_changes_between_members_as_percent_of_their_mean_size": 28.1}, "RPBE against r²SCAN+rVV10": {"on_each_member's_sign": {"agree": 12, "disagree": 1, "too_close_to_tell": 3}, "on_each_pair's_order": {"agree": 96, "disagree": 4, "too_close_to_tell": 20}, "mean_difference": -0.103, "mean_absolute_difference_as_percent_of_the_mean_size": 43.0, "mean_absolute_difference_in_changes_between_members_as_percent_of_their_mean_size": 42.8}}}, {"quantity": "the first layer buried under the substrate's top one, over lying on it, in eV per atom", "methods_and_checks": ["Slab DFT in our DFT code, on pseudomorphic layers in the face's smallest cell, whose stacking r²SCAN+rVV10 chose and each method relaxed (VASP's values are single points). A negative first layer wets. This method missed our own mark against measurements. In r²SCAN+rVV10 the first layer's sign gave the observed growth in 29 of 35 pairs, and wrongly said 'wets' in 1 and 'does not wet' in 5, while guessing that metals alone are wetted gets 29. Most of the latter misses are cobalt's. Real growth needn't be in equilibrium, and no nitride or carbide was among those pairs. On twelve of their own faces, metals' layers, which should be zero, were within 0.04 eV of it (about 1% of their cohesive energies). The smallest cell can hold a layer that isn't stable. "], "members": [{"member": "Ag", "r²SCAN+rVV10": -0.12, "PBEsol": -0.12, "rev-vdW-DF2": -0.13, "RPBE": -0.08}, {"member": "Al", "r²SCAN+rVV10": -0.04, "PBEsol": -0.07, "rev-vdW-DF2": -0.07, "RPBE": -0.1}, {"member": "Au", "note": "Its own record lists doubts.", "r²SCAN+rVV10": -0.02, "PBEsol": -0.02, "rev-vdW-DF2": -0.03, "RPBE": 0.01}, {"member": "Co", "r²SCAN+rVV10": -0.66, "PBEsol": -0.76, "rev-vdW-DF2": -0.72, "RPBE": -0.64}, {"member": "Cu", "r²SCAN+rVV10": -0.47, "PBEsol": -0.44, "rev-vdW-DF2": -0.4, "RPBE": -0.36}, {"member": "Fe", "r²SCAN+rVV10": -0.68, "PBEsol": -0.74, "rev-vdW-DF2": -0.68, "RPBE": -0.63}, {"member": "Ir", "r²SCAN+rVV10": -0.65, "PBEsol": -0.61, "rev-vdW-DF2": -0.63, "RPBE": -0.58}, {"member": "Mo", "note": "Its own record lists doubts.", "r²SCAN+rVV10": -0.56, "PBEsol": -0.55, "rev-vdW-DF2": -0.57, "RPBE": -0.56}, {"member": "Ni", "note": "Its own record lists doubts.", "r²SCAN+rVV10": -0.76, "PBEsol": -0.77, "rev-vdW-DF2": -0.73, "RPBE": -0.66}, {"member": "Os", "r²SCAN+rVV10": -0.65, "PBEsol": -0.63, "rev-vdW-DF2": -0.64, "RPBE": -0.61}, {"member": "Pd", "note": "Its own record lists doubts.", "r²SCAN+rVV10": -0.49, "PBEsol": -0.48, "rev-vdW-DF2": -0.49, "RPBE": -0.41}, {"member": "Pt", "note": "Its own record lists doubts.", "r²SCAN+rVV10": -0.41, "PBEsol": -0.38, "rev-vdW-DF2": -0.41, "RPBE": -0.34}, {"member": "Rh", "r²SCAN+rVV10": -0.75, "PBEsol": -0.73, "rev-vdW-DF2": -0.73, "RPBE": -0.66}, {"member": "Ru", "r²SCAN+rVV10": -0.75, "PBEsol": -0.73, "rev-vdW-DF2": -0.73, "RPBE": -0.68}, {"member": "V", "note": "Its own record lists doubts.", "r²SCAN+rVV10": -0.61, "PBEsol": -0.6, "rev-vdW-DF2": -0.6, "RPBE": -0.59}, {"member": "W", "note": "Its own record lists doubts.", "r²SCAN+rVV10": -0.55, "PBEsol": -0.54, "rev-vdW-DF2": -0.55, "RPBE": -0.55}], "agreement": {"margin": 0.04, "PBEsol against r²SCAN+rVV10": {"on_each_member's_sign": {"agree": 14, "disagree": 0, "too_close_to_tell": 2}, "on_each_pair's_order": {"agree": 100, "disagree": 0, "too_close_to_tell": 20}, "mean_difference": 0.0, "mean_absolute_difference_as_percent_of_the_mean_size": 4.9, "mean_absolute_difference_in_changes_between_members_as_percent_of_their_mean_size": 13.8}, "rev-vdW-DF2 against r²SCAN+rVV10": {"on_each_member's_sign": {"agree": 14, "disagree": 0, "too_close_to_tell": 2}, "on_each_pair's_order": {"agree": 101, "disagree": 0, "too_close_to_tell": 19}, "mean_difference": 0.00375, "mean_absolute_difference_as_percent_of_the_mean_size": 3.7, "mean_absolute_difference_in_changes_between_members_as_percent_of_their_mean_size": 11.3}, "RPBE against r²SCAN+rVV10": {"on_each_member's_sign": {"agree": 14, "disagree": 0, "too_close_to_tell": 2}, "on_each_pair's_order": {"agree": 94, "disagree": 0, "too_close_to_tell": 26}, "mean_difference": 0.0456, "mean_absolute_difference_as_percent_of_the_mean_size": 10.4, "mean_absolute_difference_in_changes_between_members_as_percent_of_their_mean_size": 18.7}}}]}